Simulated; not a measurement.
{"formula": "Na2Hf(BO3)2", "space_group": "R-3", "property": "Bader charges", "method": {"name": "r²SCAN, with Bader's analysis of the density", "program": "our DFT code", "known_error": "In our tests on over 100 crystals, our DFT code's and VASP's mean charges of an element differed by 0.01 e in the median, and by about 0.3 e at most, in perchlorates, where our DFT code's match a calculation with all the electrons."}, "notes": ["A Bader charge is not an oxidation state: in a salt it's usually smaller, and in an alloy it also counts how the atoms share the space.", "Our own script averages the atoms' charges, and gives any maximum of the density on a bond between two like atoms of a non-metal or metalloid to those atoms.", "The values leave out spin–orbit coupling.", "The remaining notes are on the crystal's structure and ground state.", "The gap in r²SCAN is typically 20 to 30% too narrow, by our tests."], "structure": {"cell": {"a": 5.061, "c": 16.519}, "sites": [["Na", "6c", 0, 0, 0.1983], ["Hf", "3a", 0, 0, 0], ["B", "6c", 0, 0, 0.409], ["O", "18f", 0.0318, 0.4398, 0.2568]], "relaxed_in": "r²SCAN", "starting_structure": "a guess, made by putting other elements into another crystal's structure, and relaxing or resizing it with learned potentials"}, "values": {"mean_charges_e": {"Na": 0.89, "Hf": 2.78, "B": 2.42, "O": -1.57}, "mean_basin_volumes_Å3": {"Na": 8.4, "Hf": 9.9, "B": 1.6, "O": 15.4}}, "ground_state": {"method": "r²SCAN", "program": "our DFT code", "energy_above_hull_meV_per_atom": 0, "magnetic_order": "none"}, "run_times": {"this_property": ["Our DFT code, r²SCAN single point with Bader charges (11 atoms, 320 k-points): 15 s on 4 vCPUs (AMD EPYC)."]}}